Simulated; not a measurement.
{"reaction": "Pt(CH2CHCH2)2 + SiHCl3 → PtH(CH2CHCH2)2(SiCl3)", "what": "Oxidative addition in the gas: the metal inserts into the Si–H bond of SiHCl3.", "abbreviations": {"CH2CHCH2": "allyl"}, "about": "One reaction of two uncharged molecules in the gas. The first is a precursor for atomic layer or chemical vapour deposition, a fragment of one or the product of its earlier exchanges, and the other a co-reactant, etchant, by-product or radical that it may meet. Such reactions run where doses overlap, and are only analogues of those on a surface. The reaction was listed by rule, so the same pair may react faster in another way, and its molecules may never have been made. Each is taken as a monomer, though some, such as BH3 and many of Al's, dimerise. Formulas show which atoms are joined, and no multiple bonds.", "method": {"program": "PySCF 2.15.1, in Gaussian basis sets with density fitting. Elements beyond Kr have scalar-relativistic core potentials, and lighter ones no relativity.", "search": "The learned potential OrbMol-v2 searched each molecule's shapes, conformers and spins. It sought the path from random guesses with the bonds half made, and by drawing the free molecules together, and followed each saddle down on both sides. Isomers of one complex are taken to interconvert freely.", "structures": "The lowest few forms of each molecule and the lowest path's saddles were relaxed in ωB97X-D3(BJ), in def2-TZVP with def2-SVP on C and H. So were that path's intermediates, and the reactants' complex and the deepest one where the potential binds them by over 34 kJ/mol, in one whole spin. That functional also gave the harmonic vibrations (by finite differences), the dipoles, the Mayer bond orders and the Hirshfeld charges, whose free atoms are spherical, spin-restricted Hartree–Fock ones.", "energies": "Single points on those structures in def2-TZVPD, with no counterpoise correction. ωB97M-V is the main method, and each molecule has the spin that is lowest in it. Open shells are unrestricted, and so is a singlet saddle, pair's complex or molecule with a partly filled d shell, where ωB97X-D3(BJ) finds that lower. Those states were tested for stability only in that functional, from which the others start. The d⁰ molecules of Cr, Ru and Os were tested too, unless a doubt says otherwise, but are taken as open shells only where all four functionals prefer that by 8 kJ/mol or more, since exact exchange favours it. Other singlet molecules are restricted and untested. r²SCAN has no exact exchange, and usually puts barriers too low. Spin–orbit coupling is left out, but for the levels of free O, OH and halogen atoms, which are from separate first-order PBE0 runs in our DFT code.", "thermal_terms": "Ideal gases at 1 bar, of rigid rotors with unscaled harmonic vibrations, each in one conformer. The entropy of modes under about 100 cm⁻¹ is damped by Grimme's formula. All the methods share these terms.", "rates": "Transition-state theory from the free reactants over each saddle, with Eckart's tunnelling. That is in series with their meeting, as hard spheres 5 Å across, and with the products' parting, by detailed balance with such a meeting (or for a single product, with its falling apart at kT/h). They're forward rates, in the limit of high pressure, with any complex in a steady state. An error of 10 kJ/mol changes one eightfold at 300 °C. The shared entropies' error can be tenfold too, and isn't in the spread."}, "known_errors": ["Against measurements on small molecules, ωB97M-V missed three of our five marks. Its reaction enthalpies are off by 7 kJ/mol on average (8%) in 27 cases with no transition metal, which passed, and by 20 (24%) in 14 with one, which missed. Its 16 rates of abstraction are off threefold on average, which passed. Its 12 other rates are off twentyfold, and their changes between like cases by 106%, which missed. The worst are its only two of transition metals: Ti(NMe2)4 with NH3 is ten million times too slow, for no known reason, and Fe(CO)4 with H2, which changes spin, 20,000 times too fast. Its 20 activation energies are off by 7 kJ/mol (42%), which missed. In that order CCSD(T), which lacks that Ti case, is off by 6%, 16%, elevenfold, eightfold and 21%. Four more cases have no calculated rate. Nearly all the rates are of silanes and germanes, and none is of Mo, W, Ru, Rh or Ir, nor of an exchange between centres, a silylation, an addition to an oxo or a transfer of O.", "In 47 random cases with a rate, most of them small, a separate search from other random starts gave one over ten times higher in 1 (2%), by 300,000 times, and over ten times lower in 2.", "DFT refines only the potential's lowest saddle for a stage, unless that fails. "], "molecules": {"Pt(CH2CHCH2)2": {"spin": "singlet", "charges_e": ["Pt +0.27"], "dipole_D": 0.32, "symmetry_number": 2}, "SiHCl3": {"spin": "singlet", "reacting_bonds": ["Si–H 1.47 Å, order 0.94"], "charges_e": ["Si +0.35"], "dipole_D": 0.83, "symmetry_number": 3}, "PtH(CH2CHCH2)2(SiCl3)": {"spin": "singlet", "reacting_bonds": ["Pt–Si 2.27 Å, order 0.87", "Pt–H 1.58 Å, order 0.78"], "charges_e": ["Pt +0.35"], "dipole_D": 5.26, "symmetry_number": 1}}, "the_parted_bond_in_the_product": "Si–H 2.49 Å, order 0.14", "reaction_enthalpy_at_298_K_kJ_mol": {"ωB97M-V": -47.4, "PW6B95-D3(BJ)": -36.8, "PBE0-D3(BJ)": -50.3, "r²SCAN-D4": -53.2, "range": "16.4 kJ/mol, 35% of their mean size", "signs": "agree"}, "of_which_zero_point_kJ_mol": 5.1, "reaction_entropy_at_298_K_J_mol_K": -166.7, "ωB97M-V_reaction_free_energy_at_1_bar_kJ_mol": {"100 °C": 15.6, "200 °C": 33.3, "300 °C": 50.9, "400 °C": 68.4}, "paths": [{"whole_spin": "singlet", "tries": 208, "path": "The lowest found. A lower one may exist.", "stages": [{"saddle_between": "the reactants' complex and the product, by descents in DFT", "imaginary_mode_cm-1": "110i", "enthalpy_over_the_free_reactants_at_298_K_kJ_mol": {"ωB97M-V": 28.9, "PW6B95-D3(BJ)": 30.6, "PBE0-D3(BJ)": 23.5, "r²SCAN-D4": 28.0, "range": "7.1 kJ/mol, 26% of their mean size", "signs": "agree"}, "of_which_zero_point_kJ_mol": 1.8, "entropy_at_298_K_J_mol_K": -172.8, "parting": ["Si–H 1.52 Å, order 0.78"], "forming": ["Pt–Si 2.83 Å, order 0.21", "Pt–H 1.85 Å, order 0.18"], "charge_on_the_first_reactants_atoms_e": 0.07, "structure_Å": "Pt 0.00 0.00 0.00; C -0.27 2.18 0.10; H -0.81 2.48 -0.81; H 0.58 2.82 0.36; C -0.99 1.53 1.13; H -0.63 1.59 2.17; C -1.97 0.55 0.77; H -2.62 0.76 -0.09; H -2.43 -0.05 1.56; C 2.09 -0.47 -0.38; H 2.86 0.28 -0.20; H 2.12 -0.94 -1.37; C 1.59 -1.22 0.71; H 1.90 -0.99 1.74; C 0.46 -2.07 0.47; H -0.04 -2.53 1.33; H 0.44 -2.67 -0.44; Cl -2.22 -0.15 -3.88; Si -1.19 -1.03 -2.35; H -0.46 0.18 -1.79; Cl -2.56 -2.15 -1.36; Cl 0.19 -2.29 -3.17"}]}], "rates": {"°C": [100, 200, 300, 400], "log10_rate_constant_cm3_per_molecule_and_s": {"ωB97M-V": [-19.6, -18.7, -18.1, -17.6], "PW6B95-D3(BJ)": [-19.9, -18.9, -18.2, -17.8], "PBE0-D3(BJ)": [-18.9, -18.1, -17.6, -17.2], "r²SCAN-D4": [-19.5, -18.6, -18.0, -17.6], "range": [1.0, 0.8, 0.6, 0.6]}, "ωB97M-V_log10_chance_per_collision": [-10.0, -9.1, -8.5, -8.1], "ωB97M-V_limited_at_300_°C_by": "a saddle", "ωB97M-V_tunnelling_factor_at_the_highest_saddle": [1.0, 1.0, 1.0, 1.0]}, "doubts": ["A single product has to lose its energy in collisions, so at a reactor's low pressure the rate can be far lower, or the product may fall apart in another way."], "run_times": ["search over shapes, conformers and spins, with the learned potential OrbMol-v2, 3 runs (5 to 22 atoms): 15 to 267 s each on 4 vCPUs (AMD EPYC).", "ωB97X-D3(BJ) relaxations and vibrations, and single points in four functionals, in PySCF, 2 runs (5 to 17 atoms): 83 to 759 s each on 8 vCPUs (AMD EPYC, Intel Xeon).", "ωB97X-D3(BJ) relaxations and vibrations, and single points in four functionals, in PySCF (22 atoms): 3,686 s on 16 vCPUs (Intel Xeon).", "search for a reaction's path, with the learned potential OrbMol-v2, 2 runs (22 atoms): 487 to 501 s each on 16 vCPUs (Intel Xeon).", "ωB97X-D3(BJ) saddle search and vibrations, and single points in four functionals, in PySCF (22 atoms): 5,141 s on 16 vCPUs (Intel Xeon)."]}